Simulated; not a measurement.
{"subject": "Diffusion of C as an interstitial along the coincidence interface of tetragonal MoSi2(110) with Ru(0001)", "series": ["Interstitials diffusing along the coincidence interface of tetragonal MoSi2(110) with Ru(0001), in which the moving element changes", "Diffusion of C as an interstitial along interfaces of MoSi2 (C11b), in which the liner or cap changes"], "method": "Plane-wave PAW r²SCAN, at a cutoff of 450 eV, with no spin–orbit coupling, zero-point energy, tunnelling or entropy. The periodic cell has 202 sites and one defect, 11.9 Å from its images. Its size is fixed, as are the atoms at its second interface, 13.5 Å away through the MoSi2 and 8.6 Å on the other side. The perfect crystal's cell has 81 sites, and meshes that are about as dense. The perfect crystal's lowest form, and another that our calculation of its segregation found, were also relaxed in r²SCAN in a cell of 432 sites, where that method puts the other one lower. That changes its lowest energy by -0.12 eV in r²SCAN, -0.04 eV in PBEsol and -0.03 eV in RPBE, and the segregation energies count from there. The perfect crystal's barriers are still the smaller cell's. A learned potential proposed the defect's forms and the hops between them, some of several atoms at once, from 4.5 Å into the MoSi2, where heights are negative, to 1.0 Å beyond the interface. The guest wasn't tried on the sites of the Ru or inside that, where it may lie lower. An optimiser of ours then relaxed on r²SCAN's forces the forms that might be lowest, and the forms and saddles of the lowest routes, aiming at 0.03 eV/Å, on 4 k-points and with a Gaussian smearing of 0.25 eV. Those runs had no spin. Hops in which atoms pass from site to site in a ring round the cell, or that take an antisite about half its width from the rest of the defect, were left out. Each relaxed hop was traced from end to end, in steps that move no atom by more than about 1 Å, so a short one may have no points but its ends and its top. No frequencies were calculated. Each energy is a single point on 21 k-points, with a search for lower electronic states, extrapolated from a smearing of 0.15 eV. There the program solves a few k-points and interpolates to the rest, and the search's trials take a coarser mesh. The other methods are such single points on r²SCAN's deciding structures, on 21 k-points, scaled to their own volume of MoSi2: PBEsol (390 eV, lengths × 0.9978) and RPBE (390 eV, lengths × 1.0101). Lengths, charges and moments are r²SCAN's. A route is a chain of hops that carries C on without end, at least partly along the named direction, and its migration barrier is its highest point over that defect's lowest form. Each migration barrier counts from the lowest state in its own cell, so where the interface binds the mover it can have a higher one than the crystal and still carry more.", "known_errors": "In random cases without a gap, a second search, twice as hard and on another potential, changed the easiest direction's value by 0.03 eV on average (2% of the mean value), and by over 0.1 eV in 4 of 32, and the other direction's by 0.02 eV on average (1% of the mean value), and by over 0.1 eV in 3 of 32. In tests, mostly of metals' grain boundaries, a new search in a cell of about twice the area changed the easiest direction's value by 0.15 eV on average (8% of the mean value), and by over 0.1 eV in 7 of 12, and the other direction's by 0.13 eV on average (6% of the mean value), and by over 0.1 eV in 3 of 11. One ordered boundary or interface at 0 K isn't a real one, which is more disordered and has many routes. In MoSi2 and WSi2 a defect's energy can converge slowly with the cell's size. So a weak binding's sign may differ at a lower coverage. ", "lab_check": "This sort missed its lab check, of activation energies along wires' interfaces. Differences between liners or caps were off by 0.39 eV, or 128% of their measured size. Real liners and caps are often amorphous, and ours are crystals.", "clean_interface": {"method": "r²SCAN", "surface_cells_of_wire_and_partner": [7, 19], "angle_between_their_shortest_lattice_vectors_deg": 4.2, "wire_strain_percent": 0, "partner_principal_strains_percent": [1.6, 1.3], "wire_thickness_A": 13.5, "partner_thickness_A": 8.6, "wire_atoms_in_a_full_layer": 21, "wire_atoms_added_at_the_interface": 0, "wires_outer_layers": [{"atoms": 21, "spacing_from_the_partners_first_layer_A": 2.22}], "pairs_across_the_interface": {"Mo-Ru": {"shortest_A": 2.49, "within_3.6_A": {"pairs_per_nm2": 21.8, "mean_A": 2.98}}, "Si-Ru": {"shortest_A": 2.32, "within_3.08_A": {"pairs_per_nm2": 26.6, "mean_A": 2.64}}}, "work_of_separation_J_m2": 4.24, "work_of_parting_one_layer_within_the_wire_J_m2": 3.73, "found_by": "learned potentials' searches over translations and the number of the wire's formula units, with the lowest forms relaxed in r²SCAN. The orientation and termination were chosen, and the interface was kept sharp."}, "in_the_perfect_crystal": [{"defect": "C as an interstitial", "searched": {"PET-MAD": {"starts": 30, "forms": 3, "paths": 85}, "r²SCAN": {"forms": 2, "paths": 4, "further_tops_looked_at": 8}}, "forms": [{"form": "A", "C": {"neighbours_A": {"Si": [1.84, 1.84, 1.95], "Mo": [2.03, 2.19]}, "next_atom_beyond_those_A": 2.4, "Voronoi_volume_A3": 8.4, "Bader_charge_e": -2.57}, "over_the_lowest_form_eV": {"r²SCAN": 0.0}}, {"form": "B", "C": {"neighbours_A": {"Si": [1.95, 1.95, 1.95, 1.96]}, "next_atom_beyond_those_A": 2.53, "Voronoi_volume_A3": 8.8, "Bader_charge_e": -2.69}, "over_the_lowest_form_eV": {"r²SCAN": 0.36}}], "main_hops": [{"hop": 1, "between_forms": ["A", "B"], "atoms_that_move_A": [["C", 0.74]], "C_at_the_top": {"neighbours_A": {"Si": [1.95, 1.95, 1.95, 1.96]}, "next_atom_beyond_those_A": 2.53, "Voronoi_volume_A3": 8.8, "Bader_charge_e": -2.68}, "top": "Its higher end, as no barrier was found between the two.", "top_over_its_two_ends_eV": {"r²SCAN": [0.36, 0.0]}, "top_over_the_lowest_form_eV": {"r²SCAN": 0.36}}, {"hop": 2, "between_forms": ["A", "A"], "atoms_that_move_A": [["C", 2.48]], "C_at_the_top": {"neighbours_A": {"Si": [1.81, 1.91], "Mo": [2.0, 2.0]}, "next_atom_beyond_those_A": 2.49, "Voronoi_volume_A3": 8.7, "Bader_charge_e": -2.14}, "top_over_its_two_ends_eV": {"r²SCAN": [0.52, 0.52]}, "top_over_the_lowest_form_eV": {"r²SCAN": 0.52}}], "lowest_route_in_any_direction": {"hops_in_a_repeat": 6, "repeat_A": 7.82, "highest_hop": 2, "migration_barrier_eV": {"r²SCAN": 0.52, "PBEsol": 0.4, "RPBE": 0.36}}}], "at_the_interface": [{"defect": "C as an interstitial", "searched": {"PET-MAD": {"starts": 224, "forms": 83, "paths": 296}, "r²SCAN": {"forms": 10, "paths": 9, "further_tops_looked_at": 7}}, "forms": [{"form": "A", "C": {"height_A": 0.22, "neighbours_A": {"Ru": [1.94, 1.94, 1.95], "Si": [1.96], "Mo": [2.08]}, "next_atom_beyond_those_A": 2.58, "Voronoi_volume_A3": 8.8, "Bader_charge_e": -1.29}, "over_the_lowest_form_eV": {"r²SCAN": 0.0}}, {"form": "B", "C": {"height_A": 0.22, "neighbours_A": {"Ru": [1.93, 1.94, 1.95], "Si": [1.96], "Mo": [2.07]}, "next_atom_beyond_those_A": 2.65, "Voronoi_volume_A3": 8.8, "Bader_charge_e": -1.28}, "over_the_lowest_form_eV": {"r²SCAN": 0.03}}, {"form": "C", "C": {"height_A": 0.29, "neighbours_A": {"Ru": [1.92, 1.93, 1.94], "Si": [1.99], "Mo": [2.08]}, "next_atom_beyond_those_A": 2.67, "Voronoi_volume_A3": 8.9, "Bader_charge_e": -1.18}, "over_the_lowest_form_eV": {"r²SCAN": 0.29}}, {"form": "D", "C": {"height_A": 0.23, "neighbours_A": {"Ru": [1.9, 1.97, 2.0], "Mo": [2.02], "Si": [2.03]}, "next_atom_beyond_those_A": 2.62, "Voronoi_volume_A3": 9.1, "Bader_charge_e": -1.21}, "over_the_lowest_form_eV": {"r²SCAN": 0.64}}, {"form": "E", "C": {"height_A": 1.02, "neighbours_A": {"Ru": [1.87, 1.88, 1.9, 2.17], "Mo": [2.23]}, "next_atom_beyond_those_A": 3.11, "Voronoi_volume_A3": 9.8, "Bader_charge_e": -0.83}, "over_the_lowest_form_eV": {"r²SCAN": 0.8}}, {"form": "F", "C": {"height_A": 0.32, "neighbours_A": {"Ru": [1.87, 1.96, 2.0], "Mo": [1.99], "Si": [2.19]}, "next_atom_beyond_those_A": 2.66, "Voronoi_volume_A3": 9.0, "Bader_charge_e": -1.04}, "over_the_lowest_form_eV": {"r²SCAN": 0.91}}, {"form": "G", "C": {"height_A": 0.05, "neighbours_A": {"Si": [1.9, 2.17], "Ru": [1.95, 1.99, 2.04], "Mo": [2.12]}, "next_atom_beyond_those_A": 3.13, "Voronoi_volume_A3": 8.6, "Bader_charge_e": -1.56}, "over_the_lowest_form_eV": {"r²SCAN": 1.08}}], "main_hops": [{"hop": 1, "between_forms": ["F", "D"], "atoms_that_move_A": [["C", 2.09]], "C_at_the_top": {"height_A": 0.9, "neighbours_A": {"Ru": [1.87, 1.88, 1.92, 2.26], "Mo": [2.2]}, "next_atom_beyond_those_A": 2.96, "Voronoi_volume_A3": 9.8, "Bader_charge_e": -0.81}, "top": "A saddle that converged only to 0.24 eV/Å.", "top_over_its_two_ends_eV": {"r²SCAN": [0.31, 0.58]}, "top_over_the_lowest_form_eV": {"r²SCAN": 1.22}}, {"hop": 2, "between_forms": ["E", "A"], "atoms_that_move_A": [["C", 2.9]], "C_at_the_top": {"height_A": 1.55, "neighbours_A": {"Ru": [1.84, 1.88, 1.93]}, "next_atom_beyond_those_A": 2.3, "Voronoi_volume_A3": 9.8, "Bader_charge_e": -0.74}, "top_over_its_two_ends_eV": {"r²SCAN": [0.46, 1.27]}, "top_over_the_lowest_form_eV": {"r²SCAN": 1.27}}, {"hop": 3, "between_forms": ["A", "C"], "atoms_that_move_A": [["C", 2.66]], "C_at_the_top": {"height_A": 1.37, "neighbours_A": {"Ru": [1.86, 1.87, 1.99]}, "next_atom_beyond_those_A": 2.31, "Voronoi_volume_A3": 10.0, "Bader_charge_e": -0.76}, "top_over_its_two_ends_eV": {"r²SCAN": [1.42, 1.14]}, "top_over_the_lowest_form_eV": {"r²SCAN": 1.42}}, {"hop": 4, "between_forms": ["F", "G"], "atoms_that_move_A": [["C", 1.29]], "C_at_the_top": {"height_A": 0.14, "neighbours_A": {"Ru": [1.88, 1.96, 2.38], "Si": [2.02, 2.23], "Mo": [2.06]}, "next_atom_beyond_those_A": 2.65, "Voronoi_volume_A3": 8.9, "Bader_charge_e": -1.35}, "top_over_its_two_ends_eV": {"r²SCAN": [0.55, 0.37]}, "top_over_the_lowest_form_eV": {"r²SCAN": 1.45}}], "lowest_route_along_[-111]": {"hops_in_a_repeat": 9, "repeat_A": {"[-111]": 11.28, "the normal to [-111]": 3.92}, "highest_hop": 4, "migration_barrier_eV": {"r²SCAN": 1.45, "PBEsol": 1.53, "RPBE": 1.39}}, "lowest_route_along_the_normal_to_[-111]": {"hops_in_a_repeat": 9, "repeat_A": {"[-111]": 11.28, "the normal to [-111]": 3.92}, "highest_hop": 4, "migration_barrier_eV": {"r²SCAN": 1.45, "PBEsol": 1.53, "RPBE": 1.39}}}], "result": {"in the perfect crystal": {"migration_barrier_eV": {"r²SCAN": 0.52, "PBEsol": 0.4, "RPBE": 0.36}}, "along [-111]": {"migration_barrier_eV": {"r²SCAN": 1.45, "PBEsol": 1.53, "RPBE": 1.39}}, "along the normal to [-111]": {"migration_barrier_eV": {"r²SCAN": 1.45, "PBEsol": 1.53, "RPBE": 1.39}}, "segregation_energy_eV_negative_if_bound": {"r²SCAN": -3.51, "PBEsol": -3.45, "RPBE": -3.28}, "easiest_top_over_the_lowest_state_in_the_perfect_crystal_eV": {"r²SCAN": -2.06, "PBEsol": -1.92, "RPBE": -1.89}, "easiest_direction_less_the_perfect_crystal_eV": {"r²SCAN": 0.93, "PBEsol": 1.13, "RPBE": 1.03}, "agreement": "The methods agree on the sign. In r²SCAN, PBEsol and RPBE the migration barrier is higher along the interface. They span 0.20 eV, or 18% of the largest.", "with_the_segregation_energy_counted": {"about": "That difference plus the segregation energy is the change in the activation energy of the flux that this defect carries, while it's dilute and in equilibrium with the perfect crystal. A strongly bound one soon fills its sites, and then gains less. Another defect may carry more.", "easiest_direction_less_the_perfect_crystal_eV": {"r²SCAN": -2.58, "PBEsol": -2.33, "RPBE": -2.25}, "agreement": "The methods agree on the sign. In r²SCAN, PBEsol and RPBE that flux has a lower activation energy along the interface. They span 0.33 eV, or 13% of the largest."}, "log10_rates": {"about": "The common logarithm of (kT/h) exp(−E/kT), per second, with that migration barrier as E. The prefactor is assumed, and entropies and correlation are left out, so it may be off by a few powers of ten. It's for a defect that is already there.", "at_100_C": {"easiest direction": {"r²SCAN": -6.7, "PBEsol": -7.8, "RPBE": -5.9, "spread": 1.9}, "perfect crystal": {"r²SCAN": 5.9, "PBEsol": 7.5, "RPBE": 8.0, "spread": 2.1}}, "at_400_C": {"easiest direction": {"r²SCAN": 2.3, "PBEsol": 1.7, "RPBE": 2.7, "spread": 1.0}, "perfect crystal": {"r²SCAN": 9.3, "PBEsol": 10.2, "RPBE": 10.5, "spread": 1.2}}}}, "structures": {"of": "C as an interstitial, at the interface, relaxed in r²SCAN", "cell_A": [[11.2827, 3.9183, 0.0], [2.2264, 11.755, 0.0], [-0.1415, 0.4858, 22.0889]], "interface_at_z_A": 11.04, "symbols": "Mo Si Si Mo Si Si Mo Si Si Mo Si Si Mo Si Si Mo Si Si Mo Si Si Ru Ru Ru Ru Ru Ru Ru Ru Ru Ru Ru Ru Ru Ru Ru Ru Ru Ru Ru Mo Si Si Mo Si Si Mo Si Si Mo Si Si Mo Si Si Mo Si Si Mo Si Si Mo Si Si Mo Si Si Mo Si Si Mo Si Si Mo Si Si Mo Si Si Mo Si Si Mo Si Si Mo Si Si Mo Si Si Mo Si Si Mo Si Si Mo Si Si Mo Si Si Mo Si Si Mo Si Si Mo Si Si Mo Si Si Mo Si Si Mo Si Si Mo Si Si Mo Si Si Mo Si Si Mo Si Si Mo Si Si Mo Si Si Mo Si Si Mo Si Si Ru Ru Ru Ru Ru Ru Ru Ru Ru Ru Ru Ru Ru Ru Ru Ru Ru Ru Ru Ru Ru Ru Ru Ru Ru Ru Ru Ru Ru Ru Ru Ru Ru Ru Ru Ru Ru Ru Ru Ru Ru Ru Ru Ru Ru Ru Ru Ru Ru Ru Ru Ru Ru Ru Ru Ru Ru C", "lowest_form_A": [[2.5, 11.25, 20.72], [4.72, 12.71, 20.68], [0.22, 2.16, 20.59], [2.5, 3.48, 20.75], [4.75, 4.82, 20.56], [2.54, 6.05, 20.6], [7.04, 3.48, 20.78], [9.34, 4.8, 20.55], [7.06, 5.98, 20.79], [4.81, 7.43, 20.72], [7.12, 8.63, 20.69], [4.74, 10.0, 20.6], [9.29, 7.38, 20.77], [11.5, 8.68, 20.88], [9.27, 10.03, 20.61], [6.96, 11.34, 20.73], [9.26, 12.56, 20.56], [4.84, 2.19, 20.78], [11.53, 11.27, 20.73], [2.46, 8.65, 20.67], [11.45, 14.01, 20.78], [3.4, 9.28, 18.56], [11.99, 13.38, 18.61], [1.87, 7.05, 18.46], [3.05, 4.6, 18.41], [10.33, 11.2, 18.42], [11.6, 8.72, 18.48], [1.46, 2.29, 18.46], [7.72, 11.38, 18.33], [8.82, 8.96, 18.47], [10.04, 6.39, 18.44], [2.12, 11.88, 18.35], [6.13, 9.22, 18.63], [7.29, 6.72, 18.57], [8.41, 4.15, 18.4], [4.52, 6.76, 18.34], [5.79, 4.34, 18.43], [9.2, 13.72, 18.43], [4.15, 2.09, 18.53], [4.85, 11.59, 18.59], [3.78, 8.85, 0.86], [6.02, 10.16, 0.84], [3.75, 11.45, 0.84], [6.0, 12.78, 0.87], [6.07, 2.33, 0.9], [3.78, 3.63, 0.86], [10.53, 12.75, 0.88], [12.81, 14.07, 0.87], [8.31, 3.62, 0.86], [6.03, 4.94, 0.88], [8.31, 6.24, 0.88], [6.03, 7.55, 0.86], [10.56, 4.93, 0.89], [1.52, 2.32, 0.87], [10.52, 7.53, 0.91], [8.28, 8.87, 0.87], [10.55, 10.16, 0.85], [8.26, 11.46, 0.84], [1.54, 4.94, 0.88], [3.8, 6.25, 0.83], [1.51, 7.54, 0.86], [4.9, 6.88, 3.13], [7.17, 8.2, 3.11], [4.89, 9.49, 3.12], [7.15, 10.81, 3.13], [9.41, 12.12, 3.12], [7.13, 13.41, 3.13], [11.67, 10.8, 3.13], [2.66, 8.2, 3.11], [11.65, 13.41, 3.12], [7.18, 2.97, 3.14], [9.44, 4.28, 3.13], [7.15, 5.57, 3.13], [2.64, 10.8, 3.13], [4.9, 12.12, 3.13], [0.39, 1.65, 3.13], [9.42, 6.89, 3.14], [11.69, 8.2, 3.13], [9.4, 9.5, 3.12], [2.66, 2.97, 3.14], [4.92, 4.28, 3.14], [2.64, 5.58, 3.13], [6.04, 4.92, 5.39], [8.3, 6.23, 5.39], [6.01, 7.52, 5.38], [8.28, 8.84, 5.37], [10.56, 10.15, 5.38], [8.26, 11.45, 5.38], [1.52, 4.92, 5.39], [3.78, 6.23, 5.38], [1.51, 7.53, 5.37], [10.53, 12.76, 5.38], [12.81, 14.07, 5.38], [8.29, 3.61, 5.4], [3.77, 8.84, 5.38], [6.03, 10.16, 5.38], [3.75, 11.45, 5.39], [10.56, 4.92, 5.39], [1.54, 2.32, 5.4], [10.54, 7.52, 5.39], [6.01, 12.76, 5.39], [6.06, 2.32, 5.4], [3.77, 3.61, 5.4], [7.18, 2.96, 7.66], [9.45, 4.26, 7.68], [7.16, 5.56, 7.67], [9.43, 6.86, 7.64], [11.68, 8.17, 7.64], [9.37, 9.48, 7.58], [2.65, 2.96, 7.65], [4.92, 4.27, 7.66], [2.64, 5.56, 7.68], [11.68, 10.79, 7.62], [2.65, 8.18, 7.66], [11.65, 13.4, 7.61], [4.89, 6.87, 7.64], [7.18, 8.19, 7.6], [4.9, 9.49, 7.65], [2.64, 10.79, 7.65], [4.89, 12.11, 7.68], [0.4, 1.64, 7.68], [7.14, 10.8, 7.62], [9.4, 12.09, 7.64], [7.12, 13.41, 7.65], [10.54, 12.71, 9.83], [12.72, 14.03, 9.83], [8.31, 3.68, 10.05], [10.61, 4.88, 9.89], [1.54, 2.31, 10.02], [10.45, 7.54, 9.92], [6.0, 12.81, 9.88], [8.35, 13.97, 9.86], [3.83, 3.65, 9.95], [1.48, 4.88, 9.88], [3.77, 6.25, 10.02], [1.6, 7.46, 10.03], [6.04, 4.95, 9.88], [8.3, 6.18, 10.02], [6.07, 7.53, 9.74], [3.79, 8.82, 9.86], [6.05, 10.12, 10.02], [3.78, 11.35, 9.95], [8.29, 8.85, 9.83], [10.5, 10.07, 9.68], [8.14, 11.41, 10.02], [2.12, 10.26, 12.08], [10.6, 14.33, 12.19], [11.92, 11.97, 12.2], [1.78, 5.56, 12.27], [9.0, 12.19, 12.2], [10.26, 9.44, 12.05], [11.45, 7.04, 11.99], [6.37, 12.21, 12.28], [7.49, 9.85, 12.18], [8.72, 7.27, 12.14], [9.84, 4.86, 12.29], [4.82, 10.04, 12.16], [5.96, 7.54, 12.14], [7.23, 5.05, 12.21], [3.25, 7.73, 12.22], [4.42, 5.29, 12.17], [5.58, 2.87, 12.02], [2.88, 3.05, 12.05], [3.66, 12.5, 12.03], [3.38, 9.35, 14.28], [11.96, 13.49, 14.27], [1.83, 7.08, 14.34], [3.01, 4.55, 14.27], [10.39, 11.15, 14.27], [11.57, 8.7, 14.23], [1.49, 2.32, 14.25], [7.65, 11.37, 14.32], [8.85, 8.92, 14.26], [10.05, 6.47, 14.26], [2.19, 11.81, 14.24], [6.09, 9.12, 14.25], [7.3, 6.67, 14.25], [8.46, 4.16, 14.35], [4.57, 6.85, 14.25], [5.78, 4.38, 14.28], [9.16, 13.73, 14.27], [4.21, 2.11, 14.25], [4.89, 11.6, 14.27], [2.08, 10.23, 16.38], [10.65, 14.31, 16.4], [11.8, 11.89, 16.35], [1.71, 5.48, 16.39], [9.09, 12.11, 16.28], [10.26, 9.58, 16.38], [11.47, 7.13, 16.37], [6.32, 12.28, 16.38], [7.51, 9.78, 16.37], [8.72, 7.35, 16.35], [9.91, 4.88, 16.3], [4.79, 10.02, 16.37], [5.99, 7.56, 16.39], [7.17, 5.13, 16.39], [3.27, 7.77, 16.36], [4.45, 5.24, 16.28], [5.6, 2.79, 16.37], [2.9, 3.0, 16.35], [3.61, 12.49, 16.35], [10.4, 11.22, 11.26]], "top_of_the_easiest_route_A": [[2.5, 11.25, 20.72], [4.72, 12.71, 20.68], [0.22, 2.16, 20.59], [2.5, 3.48, 20.75], [4.75, 4.82, 20.56], [2.54, 6.05, 20.6], [7.04, 3.48, 20.78], [9.34, 4.8, 20.55], [7.06, 5.98, 20.79], [4.81, 7.43, 20.72], [7.12, 8.63, 20.69], [4.74, 10.0, 20.6], [9.29, 7.38, 20.77], [11.5, 8.68, 20.88], [9.27, 10.03, 20.61], [6.96, 11.34, 20.73], [9.26, 12.56, 20.56], [4.84, 2.19, 20.78], [11.53, 11.27, 20.73], [2.46, 8.65, 20.67], [11.45, 14.01, 20.78], [3.4, 9.28, 18.56], [11.99, 13.38, 18.61], [1.87, 7.05, 18.46], [3.05, 4.6, 18.41], [10.33, 11.2, 18.42], [11.6, 8.72, 18.48], [1.46, 2.29, 18.46], [7.72, 11.38, 18.33], [8.82, 8.96, 18.47], [10.04, 6.39, 18.44], [2.12, 11.88, 18.35], [6.13, 9.22, 18.63], [7.29, 6.72, 18.57], [8.41, 4.15, 18.4], [4.52, 6.76, 18.34], [5.79, 4.34, 18.43], [9.2, 13.72, 18.43], [4.15, 2.09, 18.53], [4.85, 11.59, 18.59], [3.79, 8.84, 0.86], [6.03, 10.16, 0.84], [3.76, 11.45, 0.84], [6.02, 12.77, 0.87], [6.08, 2.33, 0.9], [3.79, 3.62, 0.86], [10.54, 12.75, 0.88], [12.82, 14.07, 0.87], [8.32, 3.62, 0.86], [6.04, 4.94, 0.88], [8.32, 6.24, 0.88], [6.05, 7.54, 0.86], [10.58, 4.92, 0.88], [1.53, 2.32, 0.87], [10.53, 7.53, 0.91], [8.29, 8.86, 0.87], [10.56, 10.16, 0.85], [8.27, 11.46, 0.84], [1.54, 4.94, 0.88], [3.81, 6.25, 0.83], [1.52, 7.54, 0.86], [4.92, 6.88, 3.13], [7.19, 8.2, 3.11], [4.91, 9.48, 3.11], [7.17, 10.8, 3.12], [9.43, 12.11, 3.12], [7.15, 13.4, 3.13], [11.69, 10.8, 3.13], [2.68, 8.19, 3.11], [11.67, 13.4, 3.12], [7.2, 2.96, 3.13], [9.46, 4.27, 3.13], [7.17, 5.56, 3.12], [2.66, 10.79, 3.13], [4.92, 12.11, 3.13], [0.41, 1.64, 3.12], [9.44, 6.88, 3.14], [11.71, 8.19, 3.13], [9.42, 9.49, 3.12], [2.68, 2.96, 3.13], [4.94, 4.27, 3.13], [2.66, 5.57, 3.13], [6.07, 4.91, 5.38], [8.34, 6.22, 5.39], [6.05, 7.51, 5.38], [8.32, 8.83, 5.37], [10.58, 10.14, 5.38], [8.3, 11.44, 5.38], [1.55, 4.91, 5.38], [3.81, 6.22, 5.37], [1.53, 7.51, 5.37], [10.56, 12.75, 5.38], [12.84, 14.06, 5.38], [8.32, 3.6, 5.39], [3.8, 8.83, 5.37], [6.07, 10.15, 5.38], [3.78, 11.44, 5.39], [10.59, 4.9, 5.39], [1.57, 2.3, 5.4], [10.57, 7.51, 5.4], [6.04, 12.75, 5.38], [6.09, 2.31, 5.4], [3.8, 3.6, 5.4], [7.21, 2.96, 7.64], [9.48, 4.25, 7.68], [7.2, 5.55, 7.66], [9.47, 6.84, 7.64], [11.71, 8.16, 7.64], [9.43, 9.47, 7.63], [2.68, 2.95, 7.65], [4.95, 4.25, 7.66], [2.67, 5.53, 7.66], [11.71, 10.77, 7.62], [2.68, 8.15, 7.61], [11.68, 13.38, 7.61], [4.94, 6.84, 7.62], [7.23, 8.18, 7.6], [4.96, 9.48, 7.6], [2.69, 10.77, 7.66], [4.95, 12.1, 7.67], [0.44, 1.63, 7.68], [7.18, 10.79, 7.62], [9.43, 12.09, 7.65], [7.16, 13.4, 7.65], [10.56, 12.73, 9.82], [12.74, 14.06, 9.83], [8.33, 3.66, 10.05], [10.65, 4.86, 9.89], [1.57, 2.3, 10.02], [10.49, 7.58, 9.89], [6.06, 12.8, 9.89], [8.4, 13.95, 9.84], [3.86, 3.63, 9.95], [1.51, 4.86, 9.88], [3.8, 6.21, 9.98], [1.54, 7.4, 9.94], [6.08, 4.93, 9.87], [8.35, 6.17, 10.05], [6.14, 7.49, 9.73], [3.89, 8.73, 9.74], [6.1, 10.08, 10.02], [3.89, 11.37, 9.92], [8.33, 8.83, 9.83], [10.52, 10.22, 9.82], [8.25, 11.39, 10.06], [1.85, 10.44, 12.26], [10.52, 14.3, 12.18], [11.81, 11.92, 12.13], [1.73, 5.52, 12.28], [9.14, 12.1, 12.2], [10.24, 9.55, 12.08], [11.42, 7.04, 11.97], [6.35, 12.18, 12.27], [7.48, 9.85, 12.17], [8.7, 7.33, 12.17], [9.8, 4.93, 12.3], [4.72, 10.04, 12.08], [5.93, 7.53, 12.14], [7.2, 5.06, 12.21], [3.28, 7.58, 12.23], [4.42, 5.24, 12.16], [5.54, 2.84, 11.98], [2.85, 3.04, 12.05], [3.61, 12.5, 12.05], [3.34, 9.35, 14.28], [11.89, 13.46, 14.3], [1.82, 7.08, 14.34], [2.99, 4.55, 14.27], [10.39, 11.14, 14.23], [11.55, 8.7, 14.24], [1.47, 2.32, 14.26], [7.64, 11.38, 14.32], [8.82, 8.93, 14.27], [10.03, 6.5, 14.27], [2.17, 11.88, 14.32], [6.06, 9.13, 14.23], [7.28, 6.68, 14.25], [8.44, 4.15, 14.35], [4.58, 6.84, 14.28], [5.77, 4.36, 14.28], [9.11, 13.7, 14.25], [4.18, 2.1, 14.24], [4.87, 11.6, 14.27], [2.05, 10.23, 16.38], [10.62, 14.3, 16.39], [11.77, 11.87, 16.35], [1.7, 5.48, 16.38], [9.1, 12.1, 16.28], [10.25, 9.59, 16.38], [11.46, 7.13, 16.38], [6.31, 12.28, 16.38], [7.49, 9.78, 16.36], [8.71, 7.35, 16.36], [9.88, 4.89, 16.31], [4.78, 10.02, 16.36], [5.98, 7.57, 16.4], [7.16, 5.13, 16.39], [3.26, 7.77, 16.35], [4.45, 5.23, 16.28], [5.59, 2.78, 16.37], [2.89, 3.0, 16.35], [3.62, 12.49, 16.37], [2.45, 9.02, 11.18]]}, "run_times": ["search for forms and paths on the learned potential PET-MAD (203 atoms): 5,690 s on 16 vCPUs (AMD EPYC).", "r²SCAN relaxations of forms, paths and saddles in the DFT code, 10 runs (203 atoms): 15 to 122 s each on one H100.", "force constants on the learned potential PET-MAD, from which DFT's optimiser starts, 7 runs (203 atoms): 89 to 267 s each on 8 vCPUs (AMD EPYC, Intel Xeon).", "search for forms and paths on the learned potential PET-MAD, 15 runs (82 to 203 atoms): 3 to 596 s each on 8 vCPUs (AMD EPYC, Intel Xeon).", "r²SCAN single point, with a search for lower electronic states, in the DFT code, 15 runs (202 to 433 atoms): 48 to 92 s each on one H100.", "PBEsol stresses of the perfect crystal, for its lattice, in the DFT code (3 atoms): 20 s on 16 vCPUs (AMD EPYC).", "PBEsol single point, with a search for lower electronic states, in the DFT code, 8 runs (202 to 433 atoms): 25 to 39 s each on one H100.", "RPBE stresses of the perfect crystal, for its lattice, in the DFT code (3 atoms): 19 s on 16 vCPUs (AMD EPYC).", "RPBE single point, with a search for lower electronic states, in the DFT code, 8 runs (202 to 433 atoms): 22 to 35 s each on one H100.", "r²SCAN relaxations of forms, paths and saddles in the DFT code, 9 runs (82 atoms): 42 to 1,020 s each on 8 vCPUs (AMD EPYC, Intel Xeon).", "r²SCAN single point, with a search for lower electronic states, in the DFT code, 6 runs (81 to 82 atoms): 231 to 919 s each on 8 vCPUs (AMD EPYC, Intel Xeon).", "PBEsol single point, with a search for lower electronic states, in the DFT code, 4 runs (81 to 82 atoms): 141 to 161 s each on 8 vCPUs (AMD EPYC, Intel Xeon).", "RPBE single point, with a search for lower electronic states, in the DFT code, 4 runs (81 to 82 atoms): 150 to 277 s each on 8 vCPUs (AMD EPYC, Intel Xeon).", "r²SCAN relaxation (82 atoms): 51 s on 8 vCPUs (AMD EPYC).", "rev-vdW-DF2 stresses of the perfect crystal, for its lattice, in the DFT code (3 atoms): 36 s on 16 vCPUs (Intel Xeon).", "rev-vdW-DF2 single point, with a search for lower electronic states, in the DFT code, 2 runs (81 to 82 atoms): 119 to 213 s each on 8 vCPUs (AMD EPYC, Intel Xeon).", "r²SCAN relaxation, 2 runs (433 atoms): 17 to 21 s each on one H100.", "rev-vdW-DF2 single point, with a search for lower electronic states, in the DFT code, 3 runs (432 to 433 atoms): 28 to 34 s each on one H100."]}